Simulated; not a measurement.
{"series": "Os in place of Ta at the dislocations of Ta", "what_changes": "the dislocation", "about": "These values are gathered from the members' own records, and the series may have further members that aren't given here. A pair of members is compared in the methods that have both. The methods disagree on it if two put it in opposite orders, each by more than any stated margin, and it's otherwise too close to tell if one is within that margin. Signs are counted likewise. A percentage is null where the mean size is within the margin. Agreement between methods doesn't show that they're right.", "quantities": [{"quantity": "the binding energy at the best place found, in eV (positive for attraction)", "methods_and_checks": ["Plane-wave PAW DFT, on periodic arrays of dislocations 1 to 4 nm apart. PBEsol relaxed the structures, or RPBE those of Fe, Co and Ni, and the other methods are single points. This kind of calculation narrowly missed its check against measurements. r²SCAN gave 9 of 13 bindings within a factor of 1.5 (median error 18%), while H in Al, N in Fe, O in Ta and Ag in Al were 36 to 70% too weak. Differences between like cases had 13 of 16 signs right, but a median error of 53%, where 50% was allowed. That covers only the hosts Al, Fe, Ni, Cu, Ag, Ta and W."], "members": [{"member": "1/2⟨111⟩ 71° mixed dislocation", "PBEsol": 0.15, "r²SCAN": 0.18, "RPBE": 0.22}, {"member": "1/2⟨111⟩ edge dislocation", "PBEsol": 0.08, "r²SCAN": 0.11, "RPBE": 0.14}, {"member": "1/2⟨111⟩ screw dislocation", "note": "Its record lists doubts.", "PBEsol": -0.06, "r²SCAN": -0.05, "RPBE": -0.03}, {"member": "⟨100⟩ edge dislocation", "PBEsol": 0.56, "r²SCAN": 0.62, "RPBE": 0.63}], "agreement": {"margin": 0.03, "all methods": {"on_each_member's_sign": {"agree": 3, "disagree": 0, "too_close_to_tell": 1}, "on_each_pair's_order": {"agree": 6, "disagree": 0}}, "r²SCAN against PBEsol": {"on_each_member's_sign": {"agree": 4, "disagree": 0}, "on_each_pair's_order": {"agree": 6, "disagree": 0}, "mean_difference": 0.0325, "mean_absolute_difference_as_percent_of_the_mean_size": 15.3, "mean_absolute_difference_in_changes_between_members_as_percent_of_their_mean_size": 7.8}, "RPBE against PBEsol": {"on_each_member's_sign": {"agree": 3, "disagree": 0, "too_close_to_tell": 1}, "on_each_pair's_order": {"agree": 6, "disagree": 0}, "mean_difference": 0.0575, "mean_absolute_difference_as_percent_of_the_mean_size": 27.1, "mean_absolute_difference_in_changes_between_members_as_percent_of_their_mean_size": 6.7}}}]}